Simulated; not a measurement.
{"series": "The ideal strength of fluorite-type crystals in uniaxial strain normal to (1 1 0)", "what_changes": "the crystal", "about": "These values are gathered from the members' own records, and the series may have further members that aren't given here. A pair of members is compared in the methods that have both. The methods disagree on it if two put it in opposite orders, each by more than any stated margin, and it's otherwise too close to tell if one is within that margin. Signs are counted likewise. A percentage is null where the mean size is within the margin. Agreement between methods doesn't show that they're right.", "quantities": [{"quantity": "the peak stress, in GPa", "methods_and_checks": ["The ideal strength is the first peak of the true stress against the engineering strain, along a path that keeps the cell's periodicity and the symmetry that the load leaves. It is an upper bound for a crystal with no defects, and real ones usually fail far below it. Each functional followed its own path in VASP 6.6.1 (a patched build). Values of this sort haven't been checked against measurements."], "members": [{"member": "fluorite-type CoSi2", "note": "In r²SCAN the path becomes unstable at about 12.9% strain and 28.8 GPa, which is 87% of its highest stress, by a long elastic wave that runs along about (1, 0, 0) in x, y and z and moves the atoms along (0, 0, 1). Beyond that the crystal would leave this path. It may fail there, or turn into a less symmetric form that carries more, which wasn't followed.", "r2SCAN": 33.0, "PBEsol": 32.5, "RPBE": 27.8}, {"member": "fluorite-type PtAl2", "note": "In r²SCAN the path becomes unstable at about 16.2% strain and 23.8 GPa, which is 92% of its highest stress, by a soft phonon at q = (0.5, -0.5, 0.5). Beyond that the crystal would leave this path. It may fail there, or turn into a less symmetric form that carries more, which wasn't followed.", "r2SCAN": 25.9, "PBEsol": 24.9, "RPBE": 21.6}], "agreement": {"margin": 0.2, "all methods": {"on_each_member's_sign": {"agree": 2, "disagree": 0}, "on_each_pair's_order": {"agree": 1, "disagree": 0}}, "PBEsol against r2SCAN": {"on_each_member's_sign": {"agree": 2, "disagree": 0}, "on_each_pair's_order": {"agree": 1, "disagree": 0}, "mean_difference": -0.75, "mean_absolute_difference_as_percent_of_the_mean_size": 2.5, "mean_absolute_difference_in_changes_between_members_as_percent_of_their_mean_size": 7.0}, "RPBE against r2SCAN": {"on_each_member's_sign": {"agree": 2, "disagree": 0}, "on_each_pair's_order": {"agree": 1, "disagree": 0}, "mean_difference": -4.75, "mean_absolute_difference_as_percent_of_the_mean_size": 16.1, "mean_absolute_difference_in_changes_between_members_as_percent_of_their_mean_size": 12.7}}}, {"quantity": "the strain at the peak, in per cent", "methods_and_checks": ["The ideal strength is the first peak of the true stress against the engineering strain, along a path that keeps the cell's periodicity and the symmetry that the load leaves. It is an upper bound for a crystal with no defects, and real ones usually fail far below it. Each functional followed its own path in VASP 6.6.1 (a patched build). Values of this sort haven't been checked against measurements."], "members": [{"member": "fluorite-type CoSi2", "note": "In r²SCAN the path becomes unstable at about 12.9% strain and 28.8 GPa, which is 87% of its highest stress, by a long elastic wave that runs along about (1, 0, 0) in x, y and z and moves the atoms along (0, 0, 1). Beyond that the crystal would leave this path. It may fail there, or turn into a less symmetric form that carries more, which wasn't followed.", "r2SCAN": 24.0, "PBEsol": 24.0, "RPBE": 24.0}, {"member": "fluorite-type PtAl2", "note": "In r²SCAN the path becomes unstable at about 16.2% strain and 23.8 GPa, which is 92% of its highest stress, by a soft phonon at q = (0.5, -0.5, 0.5). Beyond that the crystal would leave this path. It may fail there, or turn into a less symmetric form that carries more, which wasn't followed.", "r2SCAN": 24.0, "PBEsol": 22.4, "RPBE": 21.0}], "agreement": {"margin": 2.0, "all methods": {"on_each_member's_sign": {"agree": 2, "disagree": 0}, "on_each_pair's_order": {"agree": 0, "disagree": 0, "too_close_to_tell": 1}}, "PBEsol against r2SCAN": {"on_each_member's_sign": {"agree": 2, "disagree": 0}, "on_each_pair's_order": {"agree": 0, "disagree": 0, "too_close_to_tell": 1}, "mean_difference": -0.8, "mean_absolute_difference_as_percent_of_the_mean_size": 3.3, "mean_absolute_difference_in_changes_between_members_as_percent_of_their_mean_size": null}, "RPBE against r2SCAN": {"on_each_member's_sign": {"agree": 2, "disagree": 0}, "on_each_pair's_order": {"agree": 0, "disagree": 0, "too_close_to_tell": 1}, "mean_difference": -1.5, "mean_absolute_difference_as_percent_of_the_mean_size": 6.2, "mean_absolute_difference_in_changes_between_members_as_percent_of_their_mean_size": null}}}]}